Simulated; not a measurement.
{"property": "the segregation of a surface solute to a step, and its effect on the step's energy", "crystal": "hcp Ru", "terrace": "(0001)", "step": "the A step (close-packed, with a square microfacet)", "guest": "Mo", "series": ["Solutes at the A step (close-packed, with a square microfacet) on Ru(0001), by the guest", "Mo as a solute at steps, by the surface and its step"], "method": "Plane-wave PAW DFT in VASP 6.6.1, in r²SCAN+rVV10, PBEsol and RPBE, with the datasets Mo_pv and Ru (made for PBE), a cutoff of 400 eV and 0.3 eV of first-order Methfessel–Paxton smearing, from which the energies are extrapolated to none. In rVV10, b is 11.95. PBEsol relaxed the atoms, keeping their symmetry, until no force passed 0.020 eV/Å, with rough real-space projectors and 5 k-points in the whole zone. Each method's energy is a single point on that structure, stretched to the method's own bulk lattice, on 9 k-points in PBEsol and as dense a mesh in the others. The guest began with 6 μB (shared over all its dataset's valence electrons) in every run, with collinear spins, from a density without spin. The guest's moment is that within its PAW sphere. There is no spin–orbit, zero-point or thermal term. No reconstruction was tried, though some real faces and edges have one. The slab is a (01-19) vicinal face of 138 atoms, about 5 layers thick with its lowest 69 atoms held, whose terraces are 10.5 Å wide on average, between A and B steps in turn. It has one guest in each 8.1 Å along the steps. All sites share that cell and k-mesh, and the single points have a dipole correction.", "definitions": "The guest took the place of one Ru atom in the top layer: in the terrace's middle, in the step's edge, or in its foot, which is the lower terrace's first bare row. It was also added against the step, where the next row would begin, and in each sort of hollow in the terrace's middle. Those slabs have one more Ru atom, which is counted at the bulk metal's energy, as if it came from a kink. Deeper sites, kinks and pairs of guests weren't tried, and any of them may lie lower. The binding is the lowest energy in the terrace's middle less the lowest at the step, so a positive one means that the guest gathers at steps. The ratio of occupancies is the Boltzmann factor of that alone, for dilute guests in equilibrium. The change in the step's energy is for moving one guest from the terraces to each 8.1 Å of step. Distances are PBEsol's, with the edge and the terrace's plane taken at the unrelaxed sites, and neighbours' coordinates are along the step, across it towards the lower terrace, and up from the terrace. A change in the work function is from the clean slab's, is converged only to about 0.04 eV, and is left out where a run's density hadn't settled enough for that.", "known_errors": "This method missed our check against 30 observations of whether a guest gathers at steps, which asked it to beat always guessing steps. The sign of r²SCAN+rVV10's binding was right in 27 of the 29 that it was run on, and PBEsol's and RPBE's in 28 of 30, exactly as many as by that guess. Every wrong sign was that of a binding within about 0.06 eV of zero, and r²SCAN+rVV10's for Fe in Pt compared unlike magnetic states. The test is weak: only two of the observed guests stay on terraces, several were seen as rows and not as single atoms, and it doesn't test the binding's size. Those counts are for our usual k-mesh. On a denser one, r²SCAN+rVV10's binding of S on Cu(100) goes from just under zero to 0.02 eV, which makes that sign wrong too. The cell's size is the largest numerical error that we found. In PBEsol tests of guests on Cu, Mo and Ru, terraces about 1.5 times as wide moved the binding by 0.01 to 0.12 eV, which is 5 to 40% of those over 0.1 eV. From five to seven layers, that of Cu in Mo ranged from 0.30 to 0.35 eV. From five to eight, that of In in Cu fell from 0.13 to 0.09 eV, though on a denser k-mesh only from 0.11 to 0.10. Denser meshes moved four guests' bindings by at most 0.02 eV (17%), but that of S on a thinner slab of Cu(100) from 0.03 to 0.06 eV. For 40 guests on Cu and Ag that we chose for their sensitivity to the mesh, one 1.4 times as dense each way as our usual one moved the bindings by a median of 0.03 eV and by at most 0.05 eV, and those over 0.1 eV by 4 to 30%. On Al, a mesh 1.7 times as dense each way as our usual one moved them by up to 0.05 eV, which took that of Ag from 0.25 to 0.20 eV (20%). Relaxing in each method moved those of In and O on Cu, which have no spin, by under 0.01 eV (5%). In r²SCAN+rVV10 it lowered that of Mo in Cu, whose moment differs between methods, by 0.03 eV (19%). Randomly moved starts found no lower site in four cases.", "binding_to_the_step_eV": {"r²SCAN+rVV10": 0.18, "PBEsol": 0.16, "RPBE": 0.17}, "agreement": "The methods agree on its sign, and their range is 14% of their mean.", "energies_relative_to_that_in_the_terrace_eV": {"in the edge": {"r²SCAN+rVV10": 0.06, "PBEsol": 0.06, "RPBE": 0.09}, "in the foot": {"r²SCAN+rVV10": -0.18, "PBEsol": -0.16, "RPBE": -0.17}, "added against the step": {"r²SCAN+rVV10": 0.22, "PBEsol": 0.26, "RPBE": 0.24}, "added on the terrace": {"r²SCAN+rVV10": 1.45, "PBEsol": 1.53, "RPBE": 1.31}}, "lowest_at_the_step": {"r²SCAN+rVV10": "in the foot", "PBEsol": "in the foot", "RPBE": "in the foot"}, "check_of_the_k_mesh": "On the relaxations' mesh, which is about 1.5 times as coarse each way, PBEsol's binding changes by +4 meV (3%), and its energies relative to the terrace by up to 13 meV. The values' own mesh usually errs by much less.", "log10_of_the_ratio_of_the_best_step_site's_occupancy_to_the_best_terrace_site's": {"25 °C": {"r²SCAN+rVV10": 3.0, "PBEsol": 2.6, "RPBE": 2.8}, "200 °C": {"r²SCAN+rVV10": 1.9, "PBEsol": 1.7, "RPBE": 1.8}, "400 °C": {"r²SCAN+rVV10": 1.3, "PBEsol": 1.2, "RPBE": 1.2}}, "change_in_the_step's_energy_at_this_coverage_meV_per_ang": {"r²SCAN+rVV10": -22, "PBEsol": -19, "RPBE": -20}, "clean_A_and_B_steps_mean_energy_from_thicker_slabs_meV_per_ang": {"r²SCAN+rVV10": 229, "PBEsol": 230, "RPBE": 187}, "sites": [{"site": 1, "place": "in the terrace", "nearest_atoms": "3 Ru beneath the surface at 2.56 to 2.57 Å and 6 Ru of the terrace at 2.70 to 2.74 Å", "above_the_terrace's_plane_ang": -0.04, "energy_relative_to_that_in_the_terrace_eV": {"r²SCAN+rVV10": 0.0, "PBEsol": 0.0, "RPBE": 0.0}, "change_in_the_work_function_eV": {"PBEsol": -0.01}, "moment_muB": {"r²SCAN+rVV10": 0.0, "PBEsol": 0.0, "RPBE": 0.0}, "neighbours_from_the_guest_ang": ["Ru 0.00 -1.54 -2.05", "Ru 1.34 0.78 -2.05", "Ru -1.34 0.78 -2.05", "Ru 1.35 -2.34 -0.01", "Ru -1.35 -2.34 -0.01", "Ru 2.70 -0.01 -0.01", "Ru -2.70 -0.01 -0.01", "Ru 1.34 2.39 -0.05", "Ru -1.34 2.39 -0.05"]}, {"site": 2, "place": "in the edge", "nearest_atoms": "1 Ru of the foot at 2.48 Å, 2 Ru beneath the surface at 2.51 Å, 2 Ru of the edge at 2.70 Å and 2 Ru of the terrace at 2.72 Å", "beyond_the_edge_ang": 0.02, "above_the_edge_ang": -0.17, "energy_relative_to_that_in_the_terrace_eV": {"r²SCAN+rVV10": 0.06, "PBEsol": 0.06, "RPBE": 0.09}, "change_in_the_work_function_eV": {"PBEsol": -0.05}, "moment_muB": {"r²SCAN+rVV10": 0.0, "PBEsol": 0.0, "RPBE": 0.0}, "neighbours_from_the_guest_ang": ["Ru 0.00 1.58 -1.91", "Ru -1.34 -0.81 -1.95", "Ru 1.34 -0.81 -1.95", "Ru 2.69 -0.15 0.08", "Ru -2.69 -0.15 0.08", "Ru -1.34 -2.37 0.09", "Ru 1.34 -2.37 0.09"]}, {"site": 3, "place": "in the foot", "nearest_atoms": "1 Ru of the edge at 2.56 Å, 5 Ru beneath the surface at 2.67 to 2.75 Å, 2 Ru of the foot at 2.68 Å and 2 Ru of the terrace at 2.69 Å", "beyond_the_edge_ang": 1.59, "above_the_edge_ang": -2.03, "energy_relative_to_that_in_the_terrace_eV": {"r²SCAN+rVV10": -0.18, "PBEsol": -0.16, "RPBE": -0.17}, "change_in_the_work_function_eV": {"PBEsol": 0.0}, "moment_muB": {"r²SCAN+rVV10": 0.0, "PBEsol": 0.0, "RPBE": 0.0}, "neighbours_from_the_guest_ang": ["Ru 0.00 -1.70 1.92", "Ru 1.34 0.74 -2.19", "Ru -1.34 0.74 -2.19", "Ru 0.00 -1.57 -2.17", "Ru 2.68 -0.02 -0.07", "Ru -2.68 -0.02 -0.07", "Ru 1.35 2.33 -0.15", "Ru -1.35 2.33 -0.15", "Ru -1.35 -2.39 -0.09", "Ru 1.35 -2.39 -0.09"]}, {"site": 4, "place": "added against the step", "nearest_atoms": "2 Ru of the foot at 2.40 Å, 1 Ru of the terrace at 2.56 Å and 2 Ru of the edge at 2.63 Å", "beyond_the_edge_ang": 2.2, "above_the_edge_ang": -0.23, "energy_relative_to_that_in_the_terrace_eV": {"r²SCAN+rVV10": 0.22, "PBEsol": 0.26, "RPBE": 0.24}, "change_in_the_work_function_eV": {"PBEsol": -0.12}, "moment_muB": {"r²SCAN+rVV10": 0.0, "PBEsol": 0.0, "RPBE": 0.0}, "neighbours_from_the_guest_ang": ["Ru -1.40 -0.63 -1.85", "Ru 1.40 -0.63 -1.85", "Ru 0.00 1.74 -1.88", "Ru 1.32 -2.27 0.13", "Ru -1.32 -2.27 0.13"]}, {"site": 5, "place": "added on the terrace, in an hcp hollow", "nearest_atoms": "3 Ru of the terrace at 2.33 to 2.34 Å", "above_the_terrace's_plane_ang": 1.66, "energy_relative_to_that_in_the_terrace_eV": {"r²SCAN+rVV10": 1.45, "PBEsol": 1.53, "RPBE": 1.31}, "change_in_the_work_function_eV": {"PBEsol": -0.3}, "moment_muB": {"r²SCAN+rVV10": 0.0, "PBEsol": 0.0, "RPBE": 0.0}, "neighbours_from_the_guest_ang": ["Ru 0.00 -1.67 -1.62", "Ru 1.42 0.84 -1.65", "Ru -1.42 0.84 -1.65"]}, {"site": 6, "place": "added on the terrace, in an fcc hollow", "nearest_atoms": "3 Ru of the terrace at 2.32 to 2.33 Å", "above_the_terrace's_plane_ang": 1.67, "energy_above_this_place's_lowest_in_the_relaxations_eV": {"PBEsol": 0.48}, "moment_muB": {"PBEsol": 0.0}}], "clean_slab_in_PBEsol": {"work_function_eV": 4.86, "atom_of_the_terrace": {"neighbours_within_3.1_ang": 9, "filled_d_states'_centre_relative_to_the_Fermi_level_eV": -2.71}, "atom_of_the_foot": {"neighbours_within_3.1_ang": 10, "filled_d_states'_centre_relative_to_the_Fermi_level_eV": -2.84}, "atom_of_the_edge": {"neighbours_within_3.1_ang": 7, "filled_d_states'_centre_relative_to_the_Fermi_level_eV": -2.55}}, "bulk_lattices_ang": {"r²SCAN+rVV10": {"a": 2.701, "c": 4.253}, "PBEsol": {"a": 2.687, "c": 4.235}, "RPBE": {"a": 2.728, "c": 4.299}}, "run_times": ["r²SCAN+rVV10 fit of a bulk lattice, in VASP (2 atoms): 517 s on 16 vCPUs (AMD EPYC).", "PBEsol fit of a bulk lattice, in VASP (2 atoms): 189 s on 16 vCPUs (AMD EPYC).", "RPBE fit of a bulk lattice, in VASP (2 atoms): 158 s on 16 vCPUs (AMD EPYC).", "PBEsol relaxation of a slab, in VASP, 10 runs (46 to 139 atoms): 730 to 7,677 s each on 32 vCPUs (AMD EPYC, Intel Xeon).", "PBEsol relaxation of a slab, in VASP, which ended unfinished, 3 runs (139 atoms): 8,604 to 9,058 s each on 32 vCPUs (AMD EPYC).", "PBEsol single point of a slab, in VASP, 10 runs (138 to 139 atoms): 2,370 to 6,514 s each on 32 vCPUs (AMD EPYC, Intel Xeon).", "r²SCAN+rVV10 single point of a slab, in VASP, 8 runs (138 to 139 atoms): 6,024 to 13,694 s each on 32 vCPUs (AMD EPYC).", "RPBE single point of a slab, in VASP, 8 runs (138 to 139 atoms): 3,568 to 6,871 s each on 32 vCPUs (AMD EPYC, Intel Xeon)."]}